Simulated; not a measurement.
{"material": "Fm-3m K₂PdCl₆(100) on Fm-3m PbSe(100)", "family": "junctions of semiconductors and insulators", "design": {"substrate": "PbSe", "film": "K2PdCl6", "fit": 1}, "method": "One abrupt interface between two stoichiometric slabs in vacuum, at 0 K, with the film strained to the substrate. Indices are on the axes of each space group's standard setting. Each crystal was relaxed beforehand in r²SCAN+rVV10 in VASP. The learned potential PET-MAD ranked its faces and endings, and with D3 chose the arrangement, and but for magnetic metals and some other magnets set the film's thinning and inner displacements and each slab's far face, which DFT holds as they are. r²SCAN+rVV10 in our DFT code (PAW, 480 eV, dipole correction) relaxed up to 6 Å on each side of the interface, and the same atoms of each slab alone, for up to three pairs of endings. The values are those of the pair with the highest work of separation less the cost of its two cuts, which is the potential's less what the bare slabs gain in DFT. Band edges are those of the unstrained bulk crystals in HSE06, plus any spin–orbit shift, lined up by the atoms' potentials in each slab's middle, and followed to the interface along any field there. The spin–orbit shifts of PbSe are HSE06's own, on that build. They're how far the whole zone's edges move, against the mean potential, when the coupling is turned on. The spin–orbit shifts of K₂PdCl₆ are from r²SCAN in VASP.", "check_against_measurements": {"summary": "The valence offsets were compared with published measurements on 103 pairs, whatever face was measured, and the conduction offsets on 40, many of them derived from measured gaps. They were 0.91 and 0.93 eV off (root mean square). Half of the valence offsets were within 0.38 eV, but 19 missed by over 1 eV, and the worst by 3.9 eV. Sorted afterwards, those with a face that is said to be made neutral by a partly filled plane, or with a warning of a field, did no better than predicting no change, and those with a gap of over 6 eV were about 1.2 eV off. The work and the dipole are unchecked. About a fifth of the library was added after this comparison: most of its magnets, ordered alloys and semimetals, every crystal of over 24 atoms, and those with Pr, Nd or a noble gas.", "properties": {"valence offset": {"bar": "missed, with a mean error in a change of 0.92 eV, against a bar of 0.35 and 1.76 for predicting no change", "least_change_taken_as_resolved": "0.95 eV"}, "conduction offset": {"bar": "missed, with a mean error in a change of 0.70 eV, against a bar of 0.35 and 1.42 for predicting no change", "least_change_taken_as_resolved": "0.95 eV"}}}, "known_limit": "Our DFT code often warns that a k-mesh, which is shifted off Γ, lacks the crystal's symmetry. For 107 bulk crystals with that warning, the HSE06 gaps were within 0.1 eV of VASP's. Its effect on the slabs is untested.", "warnings": ["Nothing tests how far the two crystals would react in time, or whether this interface could be grown. Other faces, endings or oxygen contents can give very different values."], "caution": "Some of these results are doubtful; see the notes after them.", "substrate": {"formula": "PbSe", "space_group": "Fm-3m", "lattice_lengths_A": [6.145, 6.145, 6.145], "face": "(100)", "cells_in_the_ending": 1, "outer_planes_before_relaxing": "PbSe, PbSe at 3.1 Å", "on_the_relaxed_bare_face": "each element's outermost atom lies at a depth of 0.0 Å for Se and 0.1 Å for Pb", "hse06_gap_eV": 0.15, "r2scan_rvv10_gap_without_spin_orbit_coupling_eV": 0.57, "spin_orbit_coupling_included": true, "bare_ionisation_energy_eV": 4.53, "bare_electron_affinity_eV": 4.37}, "film": {"formula": "K2PdCl6", "space_group": "Fm-3m", "lattice_lengths_A": [9.62, 9.62, 9.62], "face": "(100)", "cells_in_the_ending": 1, "outer_planes_before_relaxing": "KCl, PdCl₄ at 2.4 Å (the cut goes through a plane of K₂Cl₂, and leaves it partly filled, with KCl)", "on_the_relaxed_bare_face": "each element's outermost atom lies at a depth of 0.0 Å for Cl, 0.5 Å for K and 2.3 Å for Pd", "note": "The lattice lengths are the unstrained crystal's, and the bare levels the strained film's.", "hse06_gap_eV": 2.14, "r2scan_rvv10_gap_without_spin_orbit_coupling_eV": 1.23, "spin_orbit_coupling_included": true, "bare_ionisation_energy_eV": 6.73, "bare_electron_affinity_eV": 4.59}, "fit": "2 cells of K₂PdCl₆(100) on 5 of PbSe(100), with [010] along [01-3], in 94.4 Å² and 170 atoms; the film is strained by +1.0% and +1.0% in the plane and −0.8% along its normal", "values": {"valence_offset_eV": -2.13, "conduction_offset_eV": -0.15, "work_of_separation_J_per_m2": 0.21, "shortest_distance_across_A": 3.33, "interface_dipole_eV": 0.07, "alignment": "between types I and II, as the two conduction edges are nearly level"}, "standard_errors": {"valence_offset_eV": 0.2, "conduction_offset_eV": 0.2, "interface_dipole_eV": 0.2}, "definitions": {"valence_offset_eV": "The film's valence edge less the substrate's.", "conduction_offset_eV": "The film's conduction edge less the substrate's.", "work_of_separation_J_per_m2": "The energy to part the interface into two relaxed slabs, with the film still strained.", "shortest_distance_across_A": "The shortest distance between an atom of the substrate and one of the film.", "interface_dipole_eV": "How far joining raises the film's levels against the substrate's, from where a common vacuum level puts them.", "standard_errors": "Rough allowances for tied endings, a field in a slab, charge in r²SCAN's bands or a semimetal's gap on the k-mesh. They aren't statistical, and leave out the method's own error."}, "search": ["the learned potential PET-MAD, with D3's dispersion, relaxed 32 placings, and has a work of separation of 0.28 J/m² for this one", "PbSe ends, before relaxing and in one cell of its face, in PbSe, PbSe at 3.1 Å", "K₂PdCl₆ ends, before relaxing and in one cell of its face, in KCl, PdCl₄ at 2.4 Å (the cut goes through a plane of K₂Cl₂, and leaves it partly filled, with KCl)"], "other_endings": [], "bonding": "shortest distance across 3.33 Å (Cl–Pb, the film's atom first); contacts within 1.17 times their covalent radii and 0.7 Å of both atoms' shortest: K–Se 2.1 per nm² at 3.42–3.55 Å, K–Pb 2.1 per nm² at 3.72–3.77 Å", "structure": {"cell_A": [[4.345, 8.69, 0.0], [-8.69, 4.345, 0.0], [0.0, 0.0, 61.44]], "symbols": "Pb Se Pb Se Pb Se Pb Se Pb Se Pb Se Pb Se Pb Se Pb Se Pb Se Pb Se Pb Se Pb Se Pb Se Pb Se Pb Se Pb Se Pb Se Pb Se Pb Se Pb Se Pb Se Pb Se Pb Se Pb Se Pb Se Pb Se Pb Se Pb Se Pb Se Pb Se Pb Se Pb Se Pb Se Pb Se Pb Se Pb Se Pb Se Pb Se Pb Se K Cl Pd Cl Cl Cl Cl Cl K K Cl Pd Cl Cl Cl Cl Cl K K Cl Pd Cl Cl Cl Cl Cl K K Cl Pd Cl Cl Cl Cl Cl K K Cl Pd Cl Cl Cl Cl Cl K K Cl Pd Cl Cl Cl Cl Cl K K Cl Pd Cl Cl Cl Cl Cl K K Cl Pd Cl Cl Cl Cl Cl K K Cl Pd Cl Cl Cl Cl Cl K K Cl Pd Cl Cl Cl Cl Cl K", "substrate_atoms": 80, "positions_from_the_learned_potential_A": [[-2.18, 6.52, 6.76], [-4.35, 4.34, 6.74], [-4.35, 4.34, 9.64], [-2.18, 6.51, 9.64], [-2.17, 6.52, 12.85], [-4.35, 4.35, 12.85], [-4.35, 4.35, 15.92], [-2.17, 6.52, 15.92], [-2.17, 6.52, 18.99], [-4.35, 4.35, 18.99], [-4.35, 4.35, 22.06], [-2.17, 6.52, 22.06], [-2.18, 6.51, 25.38], [-4.34, 4.31, 25.2], [-4.25, 4.21, 28.13], [-2.17, 6.48, 28.26], [-2.18, 10.86, 6.76], [-4.35, 8.68, 6.74], [-4.35, 8.69, 9.64], [-2.18, 10.86, 9.64], [-2.17, 10.86, 12.85], [-4.35, 8.69, 12.85], [-4.35, 8.69, 15.92], [-2.17, 10.86, 15.92], [-2.17, 10.86, 18.99], [-4.35, 8.69, 18.99], [-4.35, 8.69, 22.06], [-2.17, 10.86, 22.06], [-2.21, 10.82, 25.24], [-4.36, 8.67, 25.29], [-4.48, 8.69, 28.38], [-2.24, 10.86, 28.09], [-6.52, 6.52, 6.76], [-4.35, 13.03, 6.74], [4.34, 8.69, 9.64], [-6.52, 6.51, 9.64], [-6.52, 6.52, 12.85], [0.0, 0.0, 12.85], [0.0, 0.0, 15.92], [-6.52, 6.52, 15.92], [-6.52, 6.52, 18.99], [0.0, 0.0, 18.99], [0.0, 0.0, 22.06], [-6.52, 6.52, 22.06], [-6.49, 6.51, 25.27], [-4.35, 13.01, 25.21], [4.31, 8.7, 28.09], [-6.49, 6.43, 28.13], [2.17, 6.52, 6.76], [-0.0, 4.34, 6.74], [-0.0, 4.34, 9.64], [2.17, 6.51, 9.64], [2.17, 6.52, 12.85], [0.0, 4.35, 12.85], [0.0, 4.35, 15.92], [2.17, 6.52, 15.92], [2.17, 6.52, 18.99], [0.0, 4.35, 18.99], [0.0, 4.35, 22.06], [2.17, 6.52, 22.06], [2.15, 6.49, 25.26], [0.0, 4.32, 25.31], [0.06, 4.33, 28.3], [2.16, 6.54, 28.12], [-2.18, 2.17, 6.76], [-0.0, 8.68, 6.74], [-0.0, 8.69, 9.64], [-2.18, 2.17, 9.64], [-2.17, 2.17, 12.85], [0.0, 8.69, 12.85], [0.0, 8.69, 15.92], [-2.17, 2.17, 15.92], [-2.17, 2.17, 18.99], [0.0, 8.69, 18.99], [0.0, 8.69, 22.06], [-2.17, 2.17, 22.06], [-2.16, 2.16, 25.23], [-0.01, 8.69, 25.26], [-0.15, 8.83, 28.19], [-2.12, 2.13, 28.07], [-5.16, 5.42, 54.24], [-4.07, 2.16, 54.7], [-4.08, 2.16, 52.36], [-5.21, 10.76, 52.33], [-7.29, 6.6, 52.33], [-2.0, 1.13, 52.32], [-6.17, 3.19, 52.34], [-4.09, 2.16, 50.05], [-2.99, 9.76, 49.95], [-5.17, 5.42, 49.87], [-8.42, 4.33, 49.84], [-8.43, 4.33, 47.52], [-7.4, 6.42, 47.51], [-5.11, 10.94, 47.52], [-6.34, 3.3, 47.52], [-1.83, 1.01, 47.52], [-8.43, 4.33, 45.2], [-5.17, 5.42, 45.13], [-3.0, 9.76, 45.13], [-4.08, 2.16, 45.07], [-4.08, 2.16, 42.75], [-5.23, 10.76, 42.74], [-7.28, 6.59, 42.75], [-2.0, 1.13, 42.75], [-6.17, 3.19, 42.75], [-4.08, 2.16, 40.43], [-3.0, 9.76, 40.36], [-5.17, 5.42, 40.36], [-8.43, 4.34, 40.3], [-8.43, 4.33, 37.98], [-7.4, 6.42, 37.97], [-5.11, 10.94, 37.98], [-6.34, 3.3, 37.98], [-1.83, 1.01, 37.98], [-8.48, 4.33, 35.64], [-5.14, 5.42, 35.72], [-2.94, 9.75, 35.6], [-3.83, 2.09, 35.34], [-4.07, 2.2, 33.04], [-5.15, 10.74, 33.11], [-7.33, 6.64, 33.38], [-1.96, 1.25, 32.76], [-6.17, 3.17, 33.36], [-6.41, 8.61, 30.81], [-5.45, 5.43, 31.45], [1.36, 7.59, 54.24], [-6.24, 8.68, 54.7], [-6.26, 8.68, 52.36], [-3.04, 4.24, 52.33], [-0.77, 8.77, 52.33], [-4.17, 7.65, 52.32], [0.35, 5.36, 52.34], [-6.26, 8.68, 50.05], [-0.82, 3.24, 49.95], [1.35, 7.59, 49.87], [-1.91, 6.5, 49.84], [-1.91, 6.51, 47.52], [-0.88, 8.59, 47.51], [-2.93, 4.42, 47.52], [0.17, 5.48, 47.52], [-4.0, 7.53, 47.52], [-1.91, 6.51, 45.2], [1.35, 7.59, 45.13], [-0.82, 3.25, 45.13], [-6.25, 8.68, 45.07], [-6.26, 8.68, 42.75], [-3.05, 4.25, 42.74], [-0.76, 8.76, 42.75], [-4.17, 7.65, 42.75], [0.35, 5.36, 42.75], [-6.26, 8.68, 40.43], [-0.82, 3.24, 40.36], [1.35, 7.59, 40.36], [-1.91, 6.51, 40.3], [-1.91, 6.51, 37.98], [-0.88, 8.59, 37.97], [-2.93, 4.42, 37.98], [0.17, 5.48, 37.98], [-4.0, 7.53, 37.98], [-1.93, 6.51, 35.64], [1.37, 7.57, 35.7], [-0.81, 3.26, 35.62], [-6.1, 8.74, 35.5], [-6.24, 8.69, 33.21], [-3.08, 4.31, 33.04], [-0.74, 8.79, 33.08], [-4.16, 7.65, 33.09], [0.36, 5.38, 33.31], [-4.41, 2.33, 30.69], [1.37, 7.45, 31.37]], "relaxed_positions_A": [[-2.18, 6.52, 6.76], [-4.35, 4.34, 6.74], [-4.35, 4.34, 9.64], [-2.18, 6.51, 9.64], [-2.17, 6.52, 12.85], [-4.35, 4.35, 12.85], [-4.35, 4.35, 15.92], [-2.17, 6.52, 15.92], [-2.17, 6.52, 18.99], [-4.35, 4.35, 18.99], [-4.35, 4.35, 22.06], [-2.17, 6.52, 22.06], [-2.17, 6.51, 25.29], [-4.33, 4.32, 25.18], [-4.25, 4.25, 28.07], [-2.15, 6.5, 28.25], [-2.18, 10.86, 6.76], [-4.35, 8.68, 6.74], [-4.35, 8.69, 9.64], [-2.18, 10.86, 9.64], [-2.17, 10.86, 12.85], [-4.35, 8.69, 12.85], [-4.35, 8.69, 15.92], [-2.17, 10.86, 15.92], [-2.17, 10.86, 18.99], [-4.35, 8.69, 18.99], [-4.35, 8.69, 22.06], [-2.17, 10.86, 22.06], [-2.19, 10.84, 25.2], [-4.35, 8.68, 25.25], [-4.4, 8.7, 28.24], [-2.19, 10.87, 28.1], [-6.52, 6.52, 6.76], [-4.35, 13.03, 6.74], [4.34, 8.69, 9.64], [-6.52, 6.51, 9.64], [-6.52, 6.52, 12.85], [0.0, 0.0, 12.85], [0.0, 0.0, 15.92], [-6.52, 6.52, 15.92], [-6.52, 6.52, 18.99], [0.0, 0.0, 18.99], [0.0, 0.0, 22.06], [-6.52, 6.52, 22.06], [-6.5, 6.51, 25.23], [-4.34, 13.02, 25.19], [4.33, 8.69, 28.07], [-6.48, 6.46, 28.15], [2.17, 6.52, 6.76], [-0.0, 4.34, 6.74], [-0.0, 4.34, 9.64], [2.17, 6.51, 9.64], [2.17, 6.52, 12.85], [0.0, 4.35, 12.85], [0.0, 4.35, 15.92], [2.17, 6.52, 15.92], [2.17, 6.52, 18.99], [0.0, 4.35, 18.99], [0.0, 4.35, 22.06], [2.17, 6.52, 22.06], [2.16, 6.5, 25.23], [0.02, 4.34, 25.25], [0.03, 4.32, 28.21], [2.18, 6.54, 28.14], [-2.18, 2.17, 6.76], [-0.0, 8.68, 6.74], [-0.0, 8.69, 9.64], [-2.18, 2.17, 9.64], [-2.17, 2.17, 12.85], [0.0, 8.69, 12.85], [0.0, 8.69, 15.92], [-2.17, 2.17, 15.92], [-2.17, 2.17, 18.99], [0.0, 8.69, 18.99], [0.0, 8.69, 22.06], [-2.17, 2.17, 22.06], [-2.14, 2.17, 25.2], [-0.0, 8.69, 25.21], [-0.1, 8.78, 28.1], [-2.12, 2.14, 28.11], [-5.16, 5.44, 54.24], [-4.07, 2.17, 54.7], [-4.09, 2.18, 52.36], [-5.22, 10.77, 52.33], [-7.3, 6.61, 52.33], [-2.01, 1.14, 52.32], [-6.17, 3.2, 52.34], [-4.1, 2.18, 50.05], [-3.0, 9.78, 49.95], [-5.17, 5.43, 49.87], [-8.43, 4.35, 49.84], [-8.43, 4.35, 47.52], [-7.4, 6.43, 47.52], [-5.11, 10.95, 47.52], [-6.35, 3.32, 47.52], [-1.83, 1.03, 47.52], [-8.43, 4.35, 45.2], [-5.17, 5.43, 45.13], [-3.0, 9.78, 45.13], [-4.09, 2.18, 45.07], [-4.09, 2.18, 42.75], [-5.23, 10.78, 42.74], [-7.28, 6.61, 42.75], [-2.0, 1.15, 42.75], [-6.18, 3.2, 42.75], [-4.09, 2.18, 40.43], [-3.0, 9.78, 40.36], [-5.17, 5.43, 40.36], [-8.43, 4.35, 40.3], [-8.43, 4.35, 37.98], [-7.4, 6.43, 37.97], [-5.11, 10.95, 37.98], [-6.35, 3.32, 37.98], [-1.83, 1.03, 37.98], [-8.48, 4.34, 35.65], [-5.13, 5.43, 35.67], [-2.97, 9.75, 35.57], [-3.84, 2.12, 35.44], [-4.1, 2.2, 33.12], [-5.19, 10.75, 33.16], [-7.33, 6.62, 33.42], [-2.01, 1.21, 32.84], [-6.17, 3.22, 33.45], [-6.41, 8.6, 30.9], [-5.43, 5.44, 31.39], [1.35, 7.61, 54.24], [-6.25, 8.69, 54.7], [-6.26, 8.69, 52.36], [-3.04, 4.25, 52.33], [-0.78, 8.79, 52.33], [-4.18, 7.66, 52.32], [0.35, 5.38, 52.34], [-6.27, 8.7, 50.05], [-0.83, 3.26, 49.95], [1.34, 7.6, 49.87], [-1.91, 6.52, 49.84], [-1.92, 6.52, 47.52], [-0.89, 8.61, 47.52], [-2.94, 4.43, 47.52], [0.17, 5.49, 47.52], [-4.0, 7.55, 47.52], [-1.92, 6.52, 45.2], [1.35, 7.6, 45.13], [-0.83, 3.26, 45.13], [-6.26, 8.7, 45.07], [-6.26, 8.69, 42.75], [-3.06, 4.26, 42.74], [-0.77, 8.78, 42.75], [-4.18, 7.66, 42.75], [0.34, 5.37, 42.75], [-6.26, 8.69, 40.43], [-0.83, 3.26, 40.36], [1.34, 7.61, 40.36], [-1.91, 6.52, 40.3], [-1.92, 6.52, 37.98], [-0.89, 8.61, 37.97], [-2.94, 4.43, 37.98], [0.17, 5.49, 37.98], [-4.0, 7.55, 37.98], [-1.93, 6.52, 35.65], [1.37, 7.6, 35.64], [-0.83, 3.27, 35.59], [-6.14, 8.75, 35.57], [-6.26, 8.69, 33.25], [-3.08, 4.29, 33.08], [-0.77, 8.79, 33.2], [-4.19, 7.64, 33.17], [0.35, 5.38, 33.36], [-4.49, 2.28, 30.81], [1.3, 7.44, 31.33]], "largest_force_eV_per_A": 0.028}, "notes_on_the_results": {"warnings": ["Spin–orbit coupling may close or invert PbSe's gap, so its edges may be out by a few tenths of an eV.", "K₂PdCl₆'s bare levels, and so the dipole, are those of its partly filled plane, and may be far from a real surface's. So may the line-up, where the crystals hardly bond.", "In r²SCAN's narrower gaps the two crystals' bands overlap, so charge that passes between them may make the offsets too small.", "The comparison with measurements had no search of the whole zone, and took every spin–orbit shift from r²SCAN, so it doesn't test how the edges of PbSe are found here."]}, "run_times": ["structure search with the learned potential PET-MAD and D3 (170 atoms): 275 s on 16 vCPUs (AMD EPYC).", "r²SCAN+rVV10 potentials and edges of a bulk crystal in our DFT code, 2 runs (2 to 9 atoms): 4 to 6 s each on 16 vCPUs (AMD EPYC).", "HSE06 band edges of a bulk crystal in our DFT code, 2 runs (2 to 9 atoms): 6 to 10 s each on 16 vCPUs (AMD EPYC).", "r²SCAN+rVV10 relaxation of a slab in our DFT code, 3 runs (80 to 170 atoms): 41 to 1,303 s each on 16 vCPUs (AMD EPYC, Intel Xeon).", "r²SCAN+rVV10 single point of a slab in our DFT code, 3 runs (80 to 170 atoms): 24 to 202 s each on 16 vCPUs (AMD EPYC, Intel Xeon).", "HSE06 band edges of PbSe, at listed points and over the zone, in our DFT code (2 atoms): 9 s on 16 vCPUs (Intel Xeon).", "HSE06 band edges of PbSe over the zone, without and with spin–orbit coupling, each started from r²SCAN, in our DFT code (2 atoms): 41 s on 16 vCPUs (Intel Xeon).", "HSE06 band edges of K₂PdCl₆, at listed points and over the zone, in our DFT code (9 atoms): 15 s on 16 vCPUs (Intel Xeon)."]}